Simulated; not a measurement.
{"title": "Ordered monolayers of R–SiMe₂(NMe₂) (R = 1H,1H,2H,2H-perfluorohexyl) on α-quartz SiO₂(0001) with 9.7 geminal silanols per nm²", "method": "Plane-wave PAW DFT in VASP 6.6.1, at 0 K with no vibrations. rev-vdW-DF2 relaxed the structures, and r²SCAN+rVV10, optB88-vdW and BEEF-vdW are single points on those. The three vdW-DFs use VASP's recommended PAW datasets at 500 eV, and r²SCAN+rVV10 harder ones at 600 eV. The single points have real-space projectors, a dipole correction and on a metal a finer mesh of k-points than the relaxations. Smearing is Gaussian, of 0.15 eV on a metal and otherwise 0.03, and energies are extrapolated to none. At each density, rigid molecules with extended chains were packed from random starts, the learned potential PET-MAD-S with D3 relaxed and varied the best of those, and DFT relaxed the lowest few. The free molecule is the lowest of up to four conformers, with its chain extended.", "known_errors": "This kind of calculation missed our marks against measured monolayers, each of which was compared at its measured density, or else at the one with the lowest energy per molecule. For 33 layers the change of work function was off by 0.5 to 0.6 eV (69 to 87%, by the functional), mostly too negative, which is about as poor as guessing one value. Only 8 of those were measured from a clean face, and there rev-vdW-DF2 was off by 0.4 eV (56%). The tilts of 22 were off by 23° (109%), mostly too large. The thicknesses of 13 were off by 18%, and the densities of 18 by 19%, both mostly too small. The energies are unchecked. A second, harder search of 55 random layers found a packing over 0.1 eV lower for 3 of them, by up to 0.3 eV (16%). It moved their changes of work function, which depend strongly on the packing, by about 0.14 eV (12%) on average, and by up to 1.6 eV. Finer k-points moved 16 layers' energies by at most 0.02 eV (0.3% on average). The layer is a perfect crystal with at most three molecules in its cell, on a flat face. So small a cell can space the heads unevenly, which overstates a layer's crowding. A real layer has disordered chains, domains and pinholes, and may rebuild the face, as thiolates do on Cu, Ag and Au by binding adatoms. The search started from the stated form of the head, with acidic protons free to move, so another form may be lower. No barrier to forming the layer, or to its falling apart, was calculated. The energies leave out the entropy that a gas loses on binding, and any solvent, so they don't by themselves say which density forms. ", "face": {"name": "α-quartz SiO₂(0001) with 9.7 geminal silanols per nm²", "made": "The slab was cut from the bulk crystal, with five planes of Si. Its lowest layers are held at the bulk's places, and their cut bonds are capped with OH. Its top was annealed with the learned potential PET-MAD-S 1.6, and r²SCAN+rVV10 then chose among several forms. It keeps the lattice constants of r²SCAN+rVV10, and was relaxed again in each layer's own cell."}, "molecule": {"formula": "C₁₀H₁₆F₉NSi", "smiles": "CN(C)[Si](C)(C)CCC(F)(F)C(F)(F)C(F)(F)C(F)(F)F", "R": "1H,1H,2H,2H-perfluorohexyl"}, "equation": "O–H* + R–SiMe₂(NMe₂) → O–SiMe₂R* + HNMe₂", "notation": "* marks what is on the face, and a negative energy is downhill from the clean face and the gas. A tilt is from the face's normal, and the thickness runs from the clean face's highest atom to each molecule's highest, both other than H, and is averaged over the cell's molecules. The change of work function is that of the vacuum level over the face, against that under the slab. It leaves out band bending.", "layers": [{"molecules_per_nm²": 3.25, "area_per_molecule_Å²": 30.8, "molecules_in_the_cell": 2, "k_points": "2×2", "energy_of_the_equation_per_molecule_eV": {"rev-vdW-DF2": -0.25, "r²SCAN+rVV10": -0.51, "optB88-vdW": -0.62, "BEEF-vdW": -0.05}, "energy_per_area_in_rev-vdW-DF2_eV_per_nm²": -0.8, "change_of_work_function_eV": {"rev-vdW-DF2": 0.35, "r²SCAN+rVV10": 0.38, "optB88-vdW": 0.36, "BEEF-vdW": 0.38}, "tilt_of_each_tail_degrees": [13, 9], "thickness_Å": 10.5, "gauche_bonds_within_the_cell's_tails": 0, "each_molecule's_bonds_to_the_face_Å": ["Si–O 1.68", "Si–O 1.70"], "packings_relaxed_with_the_potential": 80, "DFT's_other_packings_above_it_eV_per_molecule": [0.03, 0.06]}, {"molecules_per_nm²": 2.44, "area_per_molecule_Å²": 41.0, "molecules_in_the_cell": 2, "k_points": "2×2", "energy_of_the_equation_per_molecule_eV": {"rev-vdW-DF2": -0.83, "r²SCAN+rVV10": -0.96, "optB88-vdW": -1.22, "BEEF-vdW": -0.88}, "energy_per_area_in_rev-vdW-DF2_eV_per_nm²": -2.0, "change_of_work_function_eV": {"rev-vdW-DF2": -0.03, "r²SCAN+rVV10": -0.01, "optB88-vdW": -0.02, "BEEF-vdW": 0.0}, "tilt_of_each_tail_degrees": [29, 29], "thickness_Å": 8.7, "gauche_bonds_within_the_cell's_tails": 0, "each_molecule's_bonds_to_the_face_Å": ["Si–O 1.70", "Si–O 1.69"], "packings_relaxed_with_the_potential": 80, "DFT's_other_packings_above_it_eV_per_molecule": [0.01, 0.18]}, {"molecules_per_nm²": 1.95, "area_per_molecule_Å²": 51.3, "molecules_in_the_cell": 2, "k_points": "2×2", "energy_of_the_equation_per_molecule_eV": {"rev-vdW-DF2": -0.86, "r²SCAN+rVV10": -0.97, "optB88-vdW": -1.22, "BEEF-vdW": -0.96}, "energy_per_area_in_rev-vdW-DF2_eV_per_nm²": -1.7, "change_of_work_function_eV": {"rev-vdW-DF2": -0.06, "r²SCAN+rVV10": -0.04, "optB88-vdW": -0.05, "BEEF-vdW": -0.04}, "tilt_of_each_tail_degrees": [54, 48], "thickness_Å": 7.8, "gauche_bonds_within_the_cell's_tails": 0, "each_molecule's_bonds_to_the_face_Å": ["Si–O 1.71", "Si–O 1.70"], "packings_relaxed_with_the_potential": 80, "DFT's_other_packings_above_it_eV_per_molecule": [0.02, 0.06]}], "between_the_densities": {"molecules_per_nm²_with_the_lowest_energy_per_molecule": {"rev-vdW-DF2": 1.95, "r²SCAN+rVV10": 1.95, "optB88-vdW": 1.95, "BEEF-vdW": 1.95}, "one_density_is_within_0.05_eV_of_the_lowest_in_every_method": true, "energy_of_each_added_molecule_eV": {"from 1.95 to 2.44 per nm²": {"rev-vdW-DF2": -0.7, "r²SCAN+rVV10": -0.9, "optB88-vdW": -1.2, "BEEF-vdW": -0.6}, "from 2.44 to 3.25 per nm²": {"rev-vdW-DF2": 1.5, "r²SCAN+rVV10": 0.9, "optB88-vdW": 1.2, "BEEF-vdW": 2.4}}, "note": "An added molecule's energy is a small difference between two layers, which magnifies their errors several times."}, "structure_of_one_layer": {"molecules_per_nm²": 2.44, "cell_Å": [[1.84, -9.56, 0.0], [8.279, 1.593, 0.0], [0.0, 0.0, 42.0]], "atoms_Å": ["Si 5.03 -3.81 2.10 held", "O 6.00 -2.67 2.70 held", "O 4.65 -4.84 3.29 held", "Si 3.38 -5.63 3.89 held", "O 7.56 -3.87 4.50", "O 2.69 -4.83 5.12", "Si 7.24 -4.90 5.72", "O 5.74 -4.71 6.33", "O 8.33 -4.67 6.91", "Si 5.05 -3.83 7.51", "O 6.11 -2.70 8.00", "O 9.30 -6.23 8.86", "Si 3.37 -5.49 9.43", "O 5.82 -4.74 1.00 held", "H 5.52 -5.67 1.01 held", "O 3.86 -2.91 1.44 held", "H 2.95 -3.18 1.19 held", "O 7.31 -6.62 10.64", "O 7.63 -3.74 10.06", "H 7.13 -4.57 10.22", "Si 5.95 -8.59 2.10 held", "O 6.92 -7.45 2.70 held", "O 3.73 -0.06 3.29 held", "Si 2.46 -0.85 3.89 held", "O 6.64 0.91 4.51", "O 1.78 -0.01 5.12", "Si 6.33 -0.12 5.73", "O 4.87 0.13 6.41", "O 7.45 0.09 6.90", "Si 6.02 -8.47 7.53", "O 7.09 -7.38 8.09", "O 8.34 -1.57 8.82", "Si 2.50 -0.74 9.31", "O 4.90 0.03 1.00 held", "H 4.60 -0.89 1.01 held", "O 4.78 -7.69 1.44 held", "H 3.87 -7.96 1.19 held", "O 6.15 -1.45 10.32", "H 5.17 -1.60 10.27", "O 7.10 0.98 9.80", "H 6.66 0.13 10.06", "Si 0.43 -2.22 2.10 held", "O 1.40 -1.08 2.70 held", "O 8.33 -1.65 3.29 held", "Si 7.06 -2.45 3.89 held", "O 2.94 -2.28 4.51", "O 6.36 -1.62 5.11", "Si 2.62 -3.33 5.72", "O 1.13 -3.14 6.34", "O 3.72 -3.12 6.90", "Si 0.47 -2.25 7.53", "O 1.59 -1.17 8.03", "O 4.69 -4.73 8.81", "Si 7.04 -2.42 9.31", "O 1.22 -3.15 1.00 held", "H 0.92 -4.08 1.01 held", "O 7.54 0.27 1.44 held", "H 6.63 0.01 1.19 held", "O 2.68 -4.44 10.50", "O 3.37 -1.94 10.00", "H 3.03 -2.87 10.11", "Si 1.35 -7.00 2.10 held", "O 2.32 -5.86 2.70 held", "O 9.25 -6.43 3.29 held", "Si 7.98 -7.23 3.89 held", "O 3.87 -7.07 4.46", "O 7.30 -6.41 5.12", "Si 3.58 -8.06 5.72", "O 2.14 -7.78 6.42", "O 4.72 -7.77 6.85", "Si 1.39 -6.89 7.57", "O 2.36 -5.72 8.16", "O 3.69 0.26 8.84", "Si 8.12 -7.23 9.36", "O 2.14 -7.93 1.00 held", "H 1.84 -8.86 1.01 held", "O 8.46 -4.51 1.44 held", "H 7.55 -4.77 1.19 held", "O 1.50 0.04 10.36", "H 0.54 -0.20 10.25", "O 3.89 -6.82 10.19", "H 3.51 -7.73 10.19", "Si 2.44 -4.28 12.18", "C 3.88 -3.29 12.86", "C 2.24 -5.98 12.90", "C 0.92 -3.20 12.40", "C 0.71 -2.71 13.85", "C -0.37 -3.49 14.56", "F -1.57 -3.43 13.87", "F -0.02 -4.83 14.65", "C -0.66 -3.00 16.01", "F 0.49 -3.12 16.74", "F -0.98 -1.66 15.94", "C -1.81 -3.72 16.78", "F -3.00 -3.44 16.16", "F -1.62 -5.07 16.74", "C -1.96 -3.32 18.28", "F -3.10 -3.88 18.76", "F -0.92 -3.78 19.01", "F -2.04 -1.98 18.43", "H 3.67 -2.22 12.73", "H 4.83 -3.50 12.33", "H 4.06 -3.48 13.93", "H 1.32 -6.43 12.49", "H 3.09 -6.62 12.63", "H 2.15 -5.96 14.00", "H 1.05 -2.31 11.76", "H 0.01 -3.70 12.03", "H 0.42 -1.65 13.88", "H 1.63 -2.79 14.47", "Si 7.25 -7.06 12.27", "C 6.64 -5.54 13.15", "C 8.94 -7.63 12.85", "C 6.10 -8.54 12.50", "C 6.03 -9.03 13.97", "C 4.77 -8.57 14.66", "F 4.65 -7.19 14.62", "F 3.65 -9.08 14.02", "C 4.67 -8.99 16.16", "F 4.48 -10.35 16.21", "F 5.85 -8.69 16.78", "C 3.53 -8.30 16.99", "F 3.87 -7.00 17.20", "F 2.36 -8.34 16.27", "C 3.24 -8.94 18.38", "F 2.37 -8.15 19.05", "F 2.69 -10.17 18.26", "F 4.38 -9.04 19.10", "H 5.57 -5.40 12.96", "H 7.17 -4.64 12.79", "H 6.78 -5.60 14.24", "H 9.08 -8.69 12.57", "H 9.77 -7.05 12.43", "H 9.02 -7.56 13.95", "H 5.09 -8.33 12.10", "H 6.50 -9.36 11.88", "H 6.89 -8.68 14.57", "H 6.04 -10.13 14.03"]}, "run_times": ["rev-vdW-DF2 relaxation of a molecule in VASP, with the learned potential PET-MAD-S choosing the steps, 3 runs (37 atoms): 818 to 2,531 s each on 32 vCPUs (AMD EPYC).", "single points of a molecule in VASP, in rev-vdW-DF2, optB88-vdW, BEEF-vdW (37 atoms): 1,654 s on 32 vCPUs (AMD EPYC).", "single points of a molecule in VASP, in r²SCAN+rVV10 (37 atoms): 374 s on 32 vCPUs (AMD EPYC).", "rev-vdW-DF2 relaxation of a molecule in VASP, with the learned potential PET-MAD-S choosing the steps (10 atoms): 458 s on 8 vCPUs (AMD EPYC).", "single points of a molecule in VASP, in rev-vdW-DF2, optB88-vdW, BEEF-vdW (10 atoms): 708 s on 8 vCPUs (AMD EPYC).", "single points of a molecule in VASP, in r²SCAN+rVV10 (10 atoms): 599 s on 8 vCPUs (AMD EPYC).", "search over packings with the learned potential PET-MAD-S and D3, 3 runs (117 to 159 atoms): 542 to 1,473 s each on 32 vCPUs (AMD EPYC, Intel Xeon).", "rev-vdW-DF2 relaxation in VASP, with the learned potential PET-MAD-S choosing the steps, 17 runs (63 to 159 atoms): 382 to 2,354 s each on 32 vCPUs (AMD EPYC, Intel Xeon).", "single points in VASP, in rev-vdW-DF2, optB88-vdW, BEEF-vdW, 6 runs (63 to 159 atoms): 481 to 1,178 s each on 32 vCPUs (AMD EPYC).", "single points in VASP, in r²SCAN+rVV10, 6 runs (63 to 159 atoms): 358 to 2,130 s each on 32 vCPUs (AMD EPYC).", "single points in VASP, in rev-vdW-DF2, with spin, 3 runs (117 to 159 atoms): 609 to 823 s each on 32 vCPUs (AMD EPYC)."]}